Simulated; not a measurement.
{"material": "R-3m PtCoO₂(0001) on Fd-3m MgIn₂S₄(100)", "family": "metals on semiconductors and insulators", "design": {"substrate": "MgIn2S4", "film": "PtCoO2", "fit": 1}, "method": "One abrupt interface between two stoichiometric slabs in vacuum, at 0 K, with the film strained to the substrate. Indices are on the axes of each space group's standard setting. Each crystal was relaxed beforehand in r²SCAN+rVV10 in VASP. The learned potential PET-MAD ranked its faces and endings, and with D3 chose the arrangement, and but for magnetic metals and some other magnets set the film's thinning and inner displacements and each slab's far face, which DFT holds as they are. r²SCAN+rVV10 in our DFT code (PAW, 480 eV, dipole correction) relaxed up to 6 Å on each side of the interface, and the same atoms of each slab alone, for up to three pairs of endings. The values are those of the pair with the highest work of separation less the cost of its two cuts, which is the potential's less what the bare slabs gain in DFT. Band edges are those of the unstrained bulk crystals in HSE06, plus any spin–orbit shift from r²SCAN in VASP, lined up by the atoms' potentials in each slab's middle, and followed to the interface along any field there.", "check_against_measurements": {"summary": "The barriers were compared with published measurements on 249 pairs, whatever face was measured and with a pair's two barriers related by its measured gap, and were 0.45 eV off for electrons and 0.53 for holes (root mean square), with the largest misses on wide gaps. Their differences between two substrates under one metal beat predicting none, though for electrons only narrowly without the gaps of over 5 eV, but those between two metals on one substrate didn't: they were 0.44 eV off against 0.38, though 70% of those measured at 0.2 eV or more had the right sign. The works were compared with those of 62 pairs, mostly from liquid drops on ceramics or glass and then raised by 28% (the median by which the solid metals' calculated surface energies exceed their liquids' measured surface tensions), and were 0.76 J/m² too high on average, most of all on nitrides, SiC and diamond, and their differences were worse than predicting none (1.04 against 0.54 J/m²). The dipole is unchecked. Where two metals' barriers were calculated to differ by 0.65 eV or more, the measured difference was typically a third of that, so a ranking of metals is the calculation's, and may not hold in real contacts. The 25 electron barriers that were calculated at 0.6 eV or less, with 1.5 eV or more for holes, were 0.5 eV too low on average. About a fifth of the library was added after this comparison: most of its magnets, ordered alloys and semimetals, every crystal of over 24 atoms, and those with Pr, Nd or a noble gas. Eleven electron barriers with those metals, seven of them Cr's, were then 0.77 eV off, or 0.43 without Cr on BN, which was 2.2 eV too low. Three more were stopped unfinished.", "properties": {"electron barrier": {"bar": "missed, with an error in a change of substrate of 0.63 eV, against a bar of 0.40 and 1.31 for predicting no change", "least_change_taken_as_resolved": "0.65 eV"}, "hole barrier": {"bar": "missed, with an error in a change of substrate of 0.80 eV, against a bar of 0.40 and 1.71 for predicting no change", "least_change_taken_as_resolved": "0.8 eV"}}, "failed": {"a barrier's change between two metals on one substrate": "an error of 0.44 eV, against a bar of 0.40 and 0.38 for predicting no change", "work of separation": "an error in a change of 1.04 J/m², against a bar of 0.45 and 0.54 for predicting no change"}}, "known_limit": "Against measurements of liquid metals on crystals with a gap, this method's works of separation did worse than predicting no change. They are those of ideal, clean faces, and can be many times the measured ones, above all on diamond, SiC and nitrides. Our DFT code often warns that a k-mesh, which is shifted off Γ, lacks the crystal's symmetry. For 107 bulk crystals with that warning, the HSE06 gaps were within 0.1 eV of VASP's. Its effect on the slabs is untested.", "warnings": ["Nothing tests how far the two crystals would react in time, or whether this interface could be grown. Other faces, endings or oxygen contents can give very different values."], "caution": "Some of these results are doubtful; see the notes after them.", "substrate": {"formula": "MgIn2S4", "space_group": "Fd-3m", "lattice_lengths_A": [10.764, 10.764, 10.764], "face": "(100)", "cells_in_the_ending": 1, "outer_planes_before_relaxing": "InS₂, Mg at 1.4 Å, In₂S₄ at 2.8 Å (the cut goes through a plane of In₂S₄, and leaves it partly filled, with InS₂)", "on_the_relaxed_bare_face": "each element's outermost atom lies at a depth of 0.0 Å for S, 0.8 Å for In and 2.1 Å for Mg", "hse06_gap_eV": 2.73, "r2scan_rvv10_gap_without_spin_orbit_coupling_eV": 2.16, "spin_orbit_coupling_included": true, "bare_ionisation_energy_eV": 7.51, "bare_electron_affinity_eV": 4.79}, "film": {"formula": "PtCoO2", "space_group": "R-3m", "lattice_lengths_A": [2.815, 2.815, 17.819], "face": "(0001)", "cells_in_the_ending": 1, "outer_planes_before_relaxing": "Pt, O at 2.0 Å, Co at 3.0 Å", "on_the_relaxed_bare_face": "each element's outermost atom lies at a depth of 0.0 Å for Pt, 2.0 Å for O and 3.0 Å for Co", "note": "The lattice lengths are the unstrained crystal's, and the bare levels the strained film's.", "bare_work_function_eV": 5.25}, "fit": "17 cells of PtCoO₂(0001) on 2 of MgIn₂S₄(100), with [41-50] along [011], in 115.9 Å² and 234 atoms; the film is strained by +2.7% and −3.4% in the plane and +0.4% along its normal", "values": {"electron_barrier_eV": 1.12, "hole_barrier_eV": 1.61, "work_of_separation_J_per_m2": 3.04, "shortest_distance_across_A": 2.24, "interface_dipole_eV": -0.65}, "standard_errors": {}, "definitions": {"electron_barrier_eV": "The substrate's conduction edge less the Fermi level.", "hole_barrier_eV": "The Fermi level less the substrate's valence edge.", "work_of_separation_J_per_m2": "The energy to part the interface into two relaxed slabs, with the film still strained.", "shortest_distance_across_A": "The shortest distance between an atom of the substrate and one of the film.", "interface_dipole_eV": "How far joining raises the film's levels against the substrate's, from where a common vacuum level puts them."}, "search": ["the learned potential PET-MAD, with D3's dispersion, relaxed 64 placings of 2 pairs of endings, and has a work of separation of 2.71 J/m² for this one", "MgIn₂S₄ ends, before relaxing and in one cell of its face, in InS₂, Mg at 1.4 Å, In₂S₄ at 2.8 Å (the cut goes through a plane of In₂S₄, and leaves it partly filled, with InS₂)", "PtCoO₂ ends, before relaxing and in one cell of its face, in Pt, O at 2.0 Å, Co at 3.0 Å"], "other_endings": [], "bonding": "shortest distance across 2.24 Å (Pt–S, the film's atom first); contacts within 1.17 times their covalent radii and 0.7 Å of both atoms' shortest: Pt–S 10.4 per nm² at 2.24–2.32 Å, Pt–In 5.2 per nm² at 2.49–3.15 Å, Pt–Mg 4.3 per nm² at 2.63–2.99 Å", "structure": {"cell_A": [[7.612, 0.0, 0.0], [0.0, 15.223, 0.0], [0.0, 0.0, 44.8]], "symbols": "S In S Mg S S In In S S Mg S S In In S S Mg S S In In S S Mg S S In In S S Mg S S In In S S Mg S S In In S S Mg S In S S In S Mg S S In In S S Mg S S In In S S Mg S S In In S S Mg S S In In S S Mg S S In In S S Mg S S In In S S Mg S In S O Co O Pt O Co O Pt O Co O Pt O Co O Pt O Co O Pt O Co O Pt O Co O Pt O Co O Pt O Co O Pt O Co O Pt O Co O Pt O Co O Pt O Co O Pt O Co O Pt O Co O Pt O Co O Pt O Co O Pt O Co O Pt O Co O Pt O Co O Pt O Co O Pt O Co O Pt O Co O Pt O Co O Pt O Co O Pt O Co O Pt O Co O Pt O Co O Pt O Co O Pt O Co O Pt O Co O Pt O Co O Pt O Co O Pt O Co O Pt", "substrate_atoms": 98, "positions_from_the_learned_potential_A": [[5.64, 0.52, 7.12], [3.84, 1.77, 7.89], [2.02, 3.24, 7.56], [6.57, 0.06, 9.25], [3.93, 5.58, 10.01], [3.9, 1.94, 10.42], [1.96, 3.84, 10.01], [5.65, 3.88, 10.62], [7.51, 2.09, 10.37], [7.6, 5.63, 10.26], [3.84, 15.0, 11.66], [5.9, 3.85, 13.1], [1.86, 3.84, 12.75], [0.11, 5.74, 12.94], [0.07, 1.94, 12.95], [1.84, 0.02, 13.03], [5.88, 15.21, 13.03], [3.81, 3.81, 14.3], [0.0, 1.8, 15.58], [0.0, 5.81, 15.58], [5.71, -0.0, 15.65], [1.9, -0.0, 15.65], [3.81, 5.81, 15.72], [3.81, 1.8, 15.72], [7.61, 3.81, 16.99], [2.01, -0.0, 18.27], [5.61, -0.0, 18.27], [3.81, 1.9, 18.34], [3.81, 5.71, 18.34], [5.61, 3.81, 18.41], [2.01, 3.81, 18.41], [0.0, 0.0, 19.68], [3.78, 5.62, 20.96], [3.83, 2.02, 20.94], [1.93, 3.79, 21.04], [5.66, 3.89, 21.03], [7.56, 2.09, 20.94], [0.02, 5.61, 21.09], [3.9, 7.61, 22.38], [5.74, 3.93, 23.68], [1.75, 3.66, 23.66], [0.03, 5.89, 23.6], [7.39, 1.95, 23.44], [2.0, 7.55, 23.94], [5.82, 15.2, 23.74], [3.57, 3.84, 25.45], [0.46, 5.19, 26.17], [3.88, 6.91, 25.51], [5.35, 1.8, 26.15], [5.64, 8.13, 7.12], [3.84, 9.38, 7.89], [2.02, 10.85, 7.56], [6.57, 7.67, 9.25], [3.93, 13.19, 10.01], [3.9, 9.56, 10.42], [1.96, 11.46, 10.01], [5.65, 11.49, 10.62], [7.51, 9.7, 10.37], [7.6, 13.24, 10.26], [3.84, 7.39, 11.66], [5.9, 11.46, 13.1], [1.86, 11.46, 12.75], [0.11, 13.35, 12.94], [0.07, 9.55, 12.95], [1.84, 7.64, 13.03], [5.88, 7.59, 13.03], [3.81, 11.42, 14.3], [0.0, 9.41, 15.58], [0.0, 13.42, 15.58], [5.71, 7.61, 15.65], [1.9, 7.61, 15.65], [3.81, 13.42, 15.72], [3.81, 9.41, 15.72], [7.61, 11.42, 16.99], [2.01, 7.61, 18.27], [5.61, 7.61, 18.27], [3.81, 9.51, 18.34], [3.81, 13.32, 18.34], [5.61, 11.42, 18.41], [2.01, 11.42, 18.41], [-0.0, 7.61, 19.68], [3.82, 13.05, 21.0], [3.79, 9.56, 20.97], [1.84, 11.25, 21.07], [5.75, 11.2, 21.07], [0.01, 9.51, 21.27], [7.59, 13.1, 20.92], [3.93, 15.16, 22.18], [5.76, 11.4, 23.86], [1.75, 11.59, 23.89], [7.46, 13.28, 23.4], [0.08, 10.02, 25.22], [1.7, 0.02, 23.35], [5.8, 7.66, 24.04], [3.71, 12.32, 25.43], [6.99, 13.24, 26.17], [2.19, 0.08, 25.68], [3.95, 9.82, 26.1], [6.3, 0.64, 37.68], [7.36, 14.66, 36.81], [0.82, 13.47, 35.8], [0.82, 13.46, 33.83], [0.81, 13.46, 31.83], [6.38, 0.63, 30.87], [7.48, 14.7, 29.92], [7.53, 14.64, 27.82], [0.92, 2.43, 37.68], [1.99, 1.23, 36.81], [3.06, 0.03, 35.8], [3.05, 0.03, 33.83], [3.07, 0.02, 31.84], [1.01, 2.43, 30.89], [2.07, 1.24, 29.96], [2.02, 1.27, 27.85], [3.61, 1.53, 37.68], [4.67, 0.33, 36.81], [5.75, 14.36, 35.8], [5.74, 14.36, 33.83], [5.76, 14.35, 31.82], [3.68, 1.52, 30.88], [4.74, 0.28, 29.92], [4.8, 0.4, 27.84], [0.48, 5.11, 37.68], [1.54, 3.92, 36.81], [2.61, 2.72, 35.8], [2.61, 2.72, 33.83], [2.62, 2.72, 31.85], [0.53, 5.11, 30.85], [1.64, 3.88, 29.9], [1.57, 3.94, 27.75], [3.16, 4.22, 37.68], [4.22, 3.02, 36.81], [5.3, 1.82, 35.8], [5.29, 1.82, 33.83], [5.3, 1.82, 31.83], [3.22, 4.21, 30.88], [4.28, 3.04, 29.92], [4.34, 2.99, 27.81], [5.85, 3.32, 37.68], [6.91, 2.12, 36.81], [0.38, 0.93, 35.8], [0.37, 0.93, 33.83], [0.37, 0.93, 31.84], [5.91, 3.31, 30.87], [7.04, 2.13, 29.92], [6.91, 2.08, 27.81], [0.03, 7.8, 37.68], [1.09, 6.6, 36.81], [2.17, 5.41, 35.8], [2.16, 5.4, 33.83], [2.14, 5.4, 31.83], [0.09, 7.8, 30.86], [1.18, 6.65, 29.91], [1.09, 6.58, 27.82], [2.72, 6.9, 37.68], [3.78, 5.71, 36.81], [4.85, 4.51, 35.8], [4.84, 4.51, 33.83], [4.84, 4.51, 31.84], [2.77, 6.89, 30.87], [3.84, 5.68, 29.9], [3.87, 5.67, 27.72], [5.4, 6.01, 37.68], [6.46, 4.81, 36.81], [7.54, 3.62, 35.8], [7.53, 3.61, 33.83], [7.53, 3.63, 31.83], [5.45, 6.0, 30.87], [6.48, 4.8, 29.91], [6.61, 4.85, 27.82], [7.19, 10.49, 37.68], [0.64, 9.29, 36.81], [1.72, 8.09, 35.8], [1.71, 8.09, 33.83], [1.7, 8.1, 31.83], [7.27, 10.47, 30.85], [0.7, 9.27, 29.86], [0.52, 9.32, 27.68], [2.27, 9.59, 37.68], [3.33, 8.39, 36.81], [4.41, 7.2, 35.8], [4.4, 7.2, 33.83], [4.39, 7.2, 31.83], [2.32, 9.58, 30.85], [3.37, 8.34, 29.89], [3.33, 8.38, 27.79], [4.95, 8.69, 37.68], [6.01, 7.5, 36.81], [7.09, 6.3, 35.8], [7.08, 6.3, 33.83], [7.08, 6.3, 31.83], [5.01, 8.69, 30.85], [6.08, 7.49, 29.92], [6.06, 7.49, 27.81], [6.74, 13.17, 37.68], [0.19, 11.98, 36.81], [1.27, 10.78, 35.8], [1.26, 10.78, 33.83], [1.26, 10.77, 31.83], [6.82, 13.16, 30.84], [0.32, 11.93, 29.9], [0.3, 12.01, 27.8], [1.82, 12.28, 37.68], [2.88, 11.08, 36.81], [3.96, 9.88, 35.8], [3.95, 9.88, 33.83], [3.94, 9.88, 31.82], [1.89, 12.27, 30.87], [2.92, 11.1, 29.89], [2.94, 11.0, 27.8], [4.51, 11.38, 37.68], [5.57, 10.18, 36.81], [6.64, 8.99, 35.8], [6.64, 8.99, 33.83], [6.61, 8.99, 31.83], [4.57, 11.37, 30.84], [5.68, 10.18, 29.87], [5.46, 10.12, 27.78], [1.37, 14.96, 37.68], [2.43, 13.77, 36.81], [3.51, 12.57, 35.8], [3.5, 12.57, 33.83], [3.51, 12.55, 31.83], [1.46, 14.96, 30.88], [2.53, 13.75, 29.91], [2.72, 13.72, 27.65], [4.06, 14.07, 37.68], [5.12, 12.87, 36.81], [6.2, 11.67, 35.8], [6.19, 11.67, 33.83], [6.19, 11.68, 31.81], [4.13, 14.04, 30.87], [5.17, 12.85, 29.87], [5.36, 12.93, 27.73]], "relaxed_positions_A": [[5.64, 0.52, 7.12], [3.84, 1.77, 7.89], [2.02, 3.24, 7.56], [6.57, 0.06, 9.25], [3.93, 5.58, 10.01], [3.9, 1.94, 10.42], [1.96, 3.84, 10.01], [5.65, 3.88, 10.62], [7.51, 2.09, 10.37], [7.6, 5.63, 10.26], [3.84, 15.0, 11.66], [5.9, 3.85, 13.1], [1.86, 3.84, 12.75], [0.11, 5.74, 12.94], [0.07, 1.94, 12.95], [1.84, 0.02, 13.03], [5.88, 15.21, 13.03], [3.81, 3.81, 14.3], [0.0, 1.8, 15.58], [0.0, 5.81, 15.58], [5.71, 0.0, 15.65], [1.9, 0.0, 15.65], [3.81, 5.81, 15.72], [3.81, 1.8, 15.72], [7.61, 3.81, 16.99], [2.01, 0.0, 18.27], [5.61, 0.0, 18.27], [3.81, 1.9, 18.34], [3.81, 5.71, 18.34], [5.61, 3.81, 18.41], [2.01, 3.81, 18.41], [0.0, 0.0, 19.68], [3.8, 5.62, 20.96], [3.84, 2.03, 20.93], [1.94, 3.79, 21.03], [5.69, 3.89, 21.04], [7.58, 2.08, 20.95], [0.05, 5.61, 21.11], [3.96, 7.62, 22.39], [5.77, 3.92, 23.69], [1.79, 3.63, 23.66], [0.11, 5.83, 23.64], [7.42, 1.94, 23.46], [2.08, 7.51, 23.95], [5.8, 15.22, 23.72], [3.52, 3.84, 25.49], [0.44, 5.21, 26.19], [3.96, 6.92, 25.54], [5.31, 1.81, 26.16], [5.64, 8.13, 7.12], [3.84, 9.38, 7.89], [2.02, 10.85, 7.56], [6.57, 7.67, 9.25], [3.93, 13.19, 10.01], [3.9, 9.56, 10.42], [1.96, 11.46, 10.01], [5.65, 11.49, 10.62], [7.51, 9.7, 10.37], [7.6, 13.24, 10.26], [3.84, 7.39, 11.66], [5.9, 11.46, 13.1], [1.86, 11.46, 12.75], [0.11, 13.35, 12.94], [0.07, 9.55, 12.95], [1.84, 7.64, 13.03], [5.88, 7.59, 13.03], [3.81, 11.42, 14.3], [0.0, 9.41, 15.58], [0.0, 13.42, 15.58], [5.71, 7.61, 15.65], [1.9, 7.61, 15.65], [3.81, 13.42, 15.72], [3.81, 9.41, 15.72], [7.61, 11.42, 16.99], [2.01, 7.61, 18.27], [5.61, 7.61, 18.27], [3.81, 9.51, 18.34], [3.81, 13.32, 18.34], [5.61, 11.42, 18.41], [2.01, 11.42, 18.41], [0.0, 7.61, 19.68], [3.8, 13.06, 21.0], [3.78, 9.56, 20.97], [1.83, 11.27, 21.09], [5.74, 11.22, 21.06], [-0.0, 9.52, 21.25], [7.57, 13.11, 20.96], [3.91, 15.17, 22.18], [5.66, 11.41, 23.85], [1.68, 11.54, 23.88], [7.41, 13.26, 23.46], [-0.08, 9.98, 25.22], [1.68, -0.01, 23.35], [5.89, 7.66, 24.04], [3.59, 12.32, 25.43], [6.97, 13.26, 26.17], [2.28, 0.08, 25.68], [3.95, 9.82, 26.14], [6.3, 0.64, 37.71], [7.36, 14.67, 36.84], [0.83, 13.47, 35.83], [0.82, 13.47, 33.86], [0.8, 13.46, 31.86], [6.37, 0.64, 30.89], [7.48, 14.71, 29.94], [7.52, 14.63, 27.87], [0.93, 2.43, 37.71], [1.99, 1.24, 36.84], [3.07, 0.04, 35.83], [3.06, 0.04, 33.86], [3.06, 0.03, 31.87], [1.0, 2.43, 30.91], [2.06, 1.24, 29.97], [2.02, 1.28, 27.85], [3.61, 1.54, 37.71], [4.68, 0.34, 36.84], [5.75, 14.37, 35.83], [5.74, 14.37, 33.86], [5.75, 14.36, 31.85], [3.67, 1.52, 30.9], [4.73, 0.29, 29.94], [4.76, 0.41, 27.87], [0.48, 5.12, 37.71], [1.54, 3.92, 36.84], [2.62, 2.73, 35.83], [2.61, 2.72, 33.86], [2.61, 2.73, 31.87], [0.53, 5.12, 30.87], [1.64, 3.89, 29.91], [1.56, 3.97, 27.8], [3.17, 4.22, 37.71], [4.23, 3.03, 36.84], [5.3, 1.83, 35.83], [5.3, 1.83, 33.86], [5.29, 1.82, 31.86], [3.22, 4.22, 30.9], [4.27, 3.04, 29.94], [4.32, 2.99, 27.85], [5.85, 3.33, 37.71], [6.91, 2.13, 36.84], [0.38, 0.94, 35.83], [0.37, 0.93, 33.86], [0.37, 0.94, 31.87], [5.91, 3.32, 30.89], [7.03, 2.14, 29.92], [6.88, 2.08, 27.84], [0.03, 7.81, 37.71], [1.09, 6.61, 36.84], [2.17, 5.41, 35.83], [2.16, 5.41, 33.86], [2.13, 5.41, 31.86], [0.09, 7.81, 30.88], [1.19, 6.65, 29.93], [1.09, 6.6, 27.85], [2.72, 6.91, 37.71], [3.78, 5.71, 36.84], [4.86, 4.52, 35.83], [4.85, 4.52, 33.86], [4.84, 4.52, 31.87], [2.77, 6.9, 30.9], [3.84, 5.7, 29.92], [3.88, 5.66, 27.76], [5.4, 6.01, 37.71], [6.47, 4.82, 36.84], [7.54, 3.62, 35.83], [7.53, 3.62, 33.86], [7.52, 3.64, 31.85], [5.45, 6.01, 30.89], [6.48, 4.8, 29.93], [6.6, 4.86, 27.87], [7.2, 10.49, 37.71], [0.65, 9.3, 36.84], [1.72, 8.1, 35.83], [1.71, 8.1, 33.86], [1.71, 8.11, 31.86], [7.27, 10.48, 30.88], [0.71, 9.28, 29.89], [0.55, 9.33, 27.69], [2.27, 9.6, 37.71], [3.33, 8.4, 36.84], [4.41, 7.2, 35.83], [4.4, 7.2, 33.86], [4.39, 7.21, 31.86], [2.32, 9.58, 30.87], [3.37, 8.35, 29.91], [3.34, 8.39, 27.82], [4.96, 8.7, 37.71], [6.02, 7.5, 36.84], [7.1, 6.31, 35.83], [7.09, 6.31, 33.86], [7.08, 6.31, 31.85], [5.02, 8.7, 30.87], [6.08, 7.49, 29.94], [6.07, 7.5, 27.81], [6.75, 13.18, 37.71], [0.2, 11.98, 36.84], [1.27, 10.79, 35.83], [1.27, 10.78, 33.86], [1.26, 10.77, 31.86], [6.82, 13.17, 30.86], [0.32, 11.94, 29.91], [0.29, 12.02, 27.82], [1.82, 12.28, 37.71], [2.88, 11.09, 36.84], [3.96, 9.89, 35.83], [3.95, 9.89, 33.86], [3.94, 9.89, 31.84], [1.89, 12.27, 30.89], [2.92, 11.1, 29.91], [2.95, 11.02, 27.81], [4.51, 11.39, 37.71], [5.57, 10.19, 36.84], [6.65, 8.99, 35.83], [6.64, 8.99, 33.86], [6.62, 9.0, 31.85], [4.57, 11.37, 30.86], [5.68, 10.19, 29.89], [5.49, 10.13, 27.8], [1.38, 14.97, 37.71], [2.44, 13.77, 36.84], [3.51, 12.58, 35.83], [3.51, 12.58, 33.86], [3.51, 12.56, 31.86], [1.45, 14.96, 30.91], [2.52, 13.76, 29.93], [2.67, 13.74, 27.71], [4.06, 14.07, 37.71], [5.12, 12.88, 36.84], [6.2, 11.68, 35.83], [6.19, 11.68, 33.86], [6.18, 11.68, 31.84], [4.12, 14.05, 30.89], [5.16, 12.86, 29.88], [5.35, 12.94, 27.77]], "largest_force_eV_per_A": 0.094}, "notes_on_the_results": {"warnings": ["MgIn₂S₄'s bare levels, and so the dipole, are those of its partly filled plane, and may be far from a real surface's. So may the line-up, where the crystals hardly bond.", "The joined cell has rearranged, moving an atom of In in MgIn₂S₄ by 2.3 Å, and another search could end elsewhere.", "The crystals have begun to react or mix, and the values include that. These atoms have lost at least half of their shortest bonds to their own crystal, and are bonded to the other: 3 S of MgIn₂S₄ (from In to Pt) and 1 In of MgIn₂S₄ (from S to Pt)."]}, "run_times": ["structure search with the learned potential PET-MAD and D3 (234 atoms): 730 s on 16 vCPUs (AMD EPYC).", "r²SCAN+rVV10 potentials and edges of a bulk crystal in our DFT code (14 atoms): 9 s on 16 vCPUs (AMD EPYC).", "HSE06 band edges of a bulk crystal in our DFT code (14 atoms): 21 s on 16 vCPUs (Intel Xeon).", "r²SCAN+rVV10 relaxation of a slab in our DFT code, 3 runs (98 to 234 atoms): 103 to 1,623 s each on 16 vCPUs (Intel Xeon).", "r²SCAN+rVV10 single point of a slab in our DFT code, 3 runs (98 to 234 atoms): 85 to 803 s each on 16 vCPUs (Intel Xeon)."]}